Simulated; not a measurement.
{"material": "I4/mmm Gd₂BiO₂(103) on P-3m1 Bi₄GeTe₇(0001)", "family": "metals on semiconductors and insulators", "design": {"substrate": "Bi4GeTe7", "film": "Gd2BiO2", "fit": 1}, "method": "Our DFT code. r²SCAN+rVV10 with PAW at 480 eV and a dipole correction, on two stoichiometric slabs that meet at one interface, in vacuum. A metal's slab is about 12 Å thick, and another's about 18 to 22 Å, or less in the densest crystals. The learned potential PET-MAD, with D3, thins the strained film, relaxes each slab's far face, and searches the placings of a few stored endings. It moves a magnetic metal, and some other magnets, only as a whole, and those thin as a usual metal does. For up to three pairs of endings, DFT then relaxes up to 6 Å on each side of the interface, with the rest of the film rigid, and the same atoms of each slab alone. The values are those of the pair with the highest work of separation less the cost of its two cuts, which is the potential's less what the bare slabs gain in DFT. Band edges are the unstrained bulk crystals' in HSE06, plus spin–orbit shifts from r²SCAN in VASP where an element is as heavy as Cu (in a magnet, only with Se, Br, Te or I). They are lined up by the atoms' potentials in each slab's middle, and followed to the interface along any field there. Where a metal's carriers enter r²SCAN's own bands, they are read just behind the relaxed atoms. The crystals were relaxed once beforehand in VASP's r²SCAN+rVV10, and PET-MAD ranked their faces.", "check_against_measurements": {"summary": "The barriers were compared with published measurements on 249 pairs, whatever face was measured and with a pair's two barriers related by its measured gap, and were 0.45 eV off for electrons and 0.53 for holes (root mean square), with the largest misses on wide gaps. Their differences between two substrates under one metal beat predicting none, though for electrons only narrowly without the gaps of over 5 eV, but those between two metals on one substrate didn't: they were 0.44 eV off against 0.38, though 70% of those measured at 0.2 eV or more had the right sign. The works were compared with those of 62 pairs, mostly from liquid drops on ceramics or glass and then raised by 28% (the median by which the solid metals' calculated surface energies exceed their liquids' measured surface tensions), and were 0.76 J/m² too high on average, most of all on nitrides, SiC and diamond, and their differences were worse than predicting none (1.04 against 0.54 J/m²). The dipole is unchecked. Where two metals' barriers were calculated to differ by 0.65 eV or more, the measured difference was typically a third of that, so a ranking of metals is the calculation's, and may not hold in real contacts. The 25 electron barriers that were calculated at 0.6 eV or less, with 1.5 eV or more for holes, were 0.5 eV too low on average. About a fifth of the library was added after this comparison: most of its magnets, ordered alloys and semimetals, every crystal of over 24 atoms, and those with Pr, Nd or a noble gas. Eleven electron barriers with those metals, seven of them Cr's, were then 0.77 eV off, or 0.43 without Cr on BN, which was 2.2 eV too low. Three more were stopped unfinished.", "properties": {"electron barrier": {"bar": "missed, with an error in a change of substrate of 0.63 eV, against a bar of 0.40 and 1.31 for predicting no change", "least_change_taken_as_resolved": "0.65 eV"}, "hole barrier": {"bar": "missed, with an error in a change of substrate of 0.80 eV, against a bar of 0.40 and 1.71 for predicting no change", "least_change_taken_as_resolved": "0.8 eV"}}, "failed": {"a barrier's change between two metals on one substrate": "an error of 0.44 eV, against a bar of 0.40 and 0.38 for predicting no change", "work of separation": "an error in a change of 1.04 J/m², against a bar of 0.45 and 0.54 for predicting no change"}}, "known_limit": "Against measurements of liquid metals on crystals with a gap, this method's works of separation did worse than predicting no change. They are those of ideal, clean faces, and can be many times the measured ones, above all on diamond, SiC and nitrides. Where our DFT code holds a lanthanide's 4f shell in the core, it uses pslibrary's PAW files with an added f projector. That projector was set by agreement with VASP, so a repeat in VASP isn't wholly independent.", "no_result": "The band edges of bulk Bi₄GeTe₇ couldn't be calculated, so no DFT was run on the interface. The electrons did not reach self-consistency.", "run_times": ["r²SCAN+rVV10 potentials and edges of a bulk crystal in our DFT code (12 atoms): 7 s on 16 vCPUs (AMD EPYC).", "HSE06 band edges of a bulk crystal in our DFT code (12 atoms): 29 s on 16 vCPUs (AMD EPYC).", "a step, with no result: 416 s on 16 vCPUs (AMD EPYC).", "structure search with the learned potential PET-MAD and D3 (132 atoms): 163 s on 16 vCPUs (AMD EPYC)."]}